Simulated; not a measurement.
{"title": "I dissolved in NiSi, between its sites and at its vacancies", "series": ["I in silicides, at vacancies", "I in silicides, between the sites", "Light impurities in NiSi, at Ni vacancies", "Light impurities in NiSi, at Si vacancies", "Light impurities in NiSi, between the sites"], "method": "Plane-wave PAW DFT in VASP 6.6.1, in a neutral periodic cell of the ideal crystal, of fixed size, with no spin–orbit coupling. The supercells have no spin, though PBEsol tested the guest's main structures for a moment. The learned potentials PET-MAD-S 1.6 and PET-OMat-S 1.0 proposed structures and shaped the optimiser's steps, and give none of the values. r²SCAN relaxed them with quicker settings: a coarse 2×2×2 k-mesh, a smearing of 0.2 eV, a cutoff of 400 eV, and softer PAW datasets, some with fewer semicore shells. Those also gave the guest's force constants, by central differences with the host held still. Its final energies are single points at 500 eV, with the recommended or harder datasets, on a 5×5×5 mesh in the coarse mesh's density (Harris's energy), extrapolated from a smearing of 0.1 eV to none. For those each structure was given any symmetry that it had within 0.1 Å, and stretched to those datasets' lattice, which was relaxed at 800 eV. r²SCAN+rVV10, PBEsol and RPBE gave single points at those structures on the coarse mesh, stretched to each one's own lattice (for r²SCAN+rVV10 only to first order, by the pressure), and take r²SCAN's correction for the mesh and its force constants. Each relaxed its own gases and elements.", "search": "Each potential relaxed the guest from starts all over the crystal and within 2.8 Å of each vacancy, and shook the lowest forms. Forms with a neighbour of another element in the vacancy, and the guest at that neighbour's site, were also sought. r²SCAN screened the unlike low ones by single points, and relaxed the likeliest. A lower form can be missed, and the guest meets no other defect or guest. Twenty random cases were searched again, harder and from another seed but with the same potentials. They gave no lower interstitial, and one trap that was 0.04 eV lower. ", "definitions": "A solution energy is that of putting one guest atom in the crystal, in the lowest form found, and is positive where that costs energy. It's static unless it has the zero-point energies, of the guest and the gas alone. At a vacancy the guest may take the empty site or lie beside it, and the removed atom joins its own pure element (face-centred cubic Ni; diamond-cubic Si), so those energies are lower in a crystal that is poor in that element, and the sites are not for one equilibrium. A binding energy is that gained when an interstitial guest meets a vacancy that is already there. A solubility is the guests per host atom in equilibrium with 1 bar of each named gas, for an ideal gas and guests that don't meet. Above about −2 it only says how far the guest's activity must fall for the solution to be dilute, and any compound that the guest forms with the host would cap it. Values at a temperature count the guest's own harmonic vibrations and its equivalent places, but not the host's vibrations, expansion, melting or changes of phase, which can be worth a decade or two. A relaxation volume is the defect's swelling of the crystal at a fixed shape: the rise in the cell's pressure times its volume, over the bulk modulus for an even scaling of the perfect crystal. A free crystal's can differ much where the crystal is anisotropic or its atoms shift under pressure, and a small one even in sign. The strain energy is roughly what the even swelling would release, and hasn't been taken off.", "known_errors": "We found no sound measurement for this sort of guest and host, so these values are unchecked. In tests, a still finer mesh moved solution and binding energies by up to 0.07 eV (6%) in eight cases, harder datasets at 600 eV by up to 0.04 eV (1%) in six, and a self-consistent density moved five solution energies by up to 0.03 eV (1%). Seventeen metals' vacancies were within 3% of a second program's. The fine mesh's own correction can be 0.6 eV (20 to 60%), so the other methods, which borrow it, aren't wholly independent. The cell's size wasn't tested. Relaxation volumes come from the coarse mesh, and were up to 12% off for five interstitials, and probably about 20% for copper's vacancy, though one doubtful test gave 50%.", "doubts": ["Some of these results are doubtful; see the notes after them."], "host": {"name": "NiSi", "structure": "MnP type", "space_group": "Pnma (62)", "r²SCAN lattice constants, Å": [5.109, 3.343, 5.572], "r²SCAN bulk modulus, under a uniform stretch with no relaxation, GPa": 191, "supercell": "96 sites, about 11 Å or more from their images", "formation energy, eV per atom": {"r²SCAN": -0.48, "r²SCAN+rVV10": -0.49, "PBEsol": -0.59, "RPBE": -0.47}, "r²SCAN mean Bader charges, e": {"Ni": -0.55, "Si": 0.55}}, "forms": {"as an interstitial": {"solution energy, eV": {"from I₂ gas": {"static": {"r²SCAN": 6.89, "r²SCAN+rVV10": 6.71, "PBEsol": 6.23, "RPBE": 6.53}, "with zero-point energies": {"r²SCAN": 6.91, "r²SCAN+rVV10": 6.73, "PBEsol": 6.25, "RPBE": 6.55}}, "from HI, leaving H₂": {"static": {"r²SCAN": 6.97, "r²SCAN+rVV10": 6.78, "PBEsol": 6.32, "RPBE": 6.57}, "with zero-point energies": {"r²SCAN": 6.99, "r²SCAN+rVV10": 6.8, "PBEsol": 6.34, "RPBE": 6.59}}}, "agreement": "r²SCAN, r²SCAN+rVV10, PBEsol and RPBE put the static solution energy from I₂ gas from 6.23 to 6.89 eV, a spread of 10% of r²SCAN's value.", "log₁₀ of the solubility in this form": {"under I₂": {"100 °C": {"r²SCAN": -98.5, "r²SCAN+rVV10": -96.1, "PBEsol": -89.6, "RPBE": -93.6}, "400 °C": {"r²SCAN": -56.8, "r²SCAN+rVV10": -55.4, "PBEsol": -51.8, "RPBE": -54.0}, "800 °C": {"r²SCAN": -37.4, "r²SCAN+rVV10": -36.5, "PBEsol": -34.3, "RPBE": -35.6}}, "under HI and H₂": {"100 °C": {"r²SCAN": -100.1, "r²SCAN+rVV10": -97.6, "PBEsol": -91.4, "RPBE": -94.8}, "400 °C": {"r²SCAN": -57.9, "r²SCAN+rVV10": -56.5, "PBEsol": -53.1, "RPBE": -54.9}, "800 °C": {"r²SCAN": -38.2, "r²SCAN+rVV10": -37.4, "PBEsol": -35.2, "RPBE": -36.3}}}, "r²SCAN's lowest form": {"form": "The guest is on a site of Si, 0.09 Å from its centre. An atom of Si (2.8 Å from the guest) stands on a site of Ni. An atom of Ni (3.6 Å from the guest) lies off the sites, or shares one.", "guest's nearest atoms' distances, Å": {"Ni": [2.4, 2.48, 2.5, 2.51, 2.51], "Si": [2.8, 2.86, 3.09]}, "guest's Bader charge, e": -0.08, "guest's Bader volume, Å³": 20.3, "quanta of the guest's vibrations, meV": [18, 19, 22], "relaxation volume, Å³": 32.2, "strain energy of the fixed cell, eV": 0.54, "atoms around the guest (x y z from it, Å)": "Ni 1.71 0.09 -1.69; Ni -0.99 0.12 -2.27; Ni 1.57 1.82 0.68; Ni 1.69 -1.71 0.70; Ni -1.08 1.83 1.35; Si -1.26 -1.75 1.79; Si -1.98 1.83 -0.94; Si -2.25 -1.58 -1.42; Si 2.54 0.08 1.92; Si 0.71 -1.64 -2.84; Si 0.21 -3.35 0.11; Si -2.72 0.21 2.01; Si -0.06 3.42 0.03; Si 0.66 1.75 2.86; Si 0.68 1.77 -2.85; Si 0.80 -1.67 2.88"}, "other low forms": [{"static energy over that form, eV": {"r²SCAN": 0.1, "r²SCAN+rVV10": 0.11, "PBEsol": 0.14, "RPBE": 0.05}, "in r²SCAN": {"form": "The guest is on a site of Si, 0.26 Å from its centre. An atom of Si (2.7 Å from the guest) stands on a site of Ni. An atom of Ni (3.7 Å from the guest) lies off the sites, or shares one.", "guest's nearest atoms' distances, Å": {"Ni": [2.42, 2.42, 2.44, 2.5, 2.5], "Si": [2.72, 2.94, 3.0, 3.0]}, "guest's Bader charge, e": -0.06, "guest's Bader volume, Å³": 19.6, "quanta of the guest's vibrations, meV": [20, 20, 22], "relaxation volume, Å³": 33.2, "strain energy of the fixed cell, eV": 0.58, "atoms around the guest (x y z from it, Å)": "Ni -1.45 -1.86 0.54; Ni -1.45 1.86 0.54; Ni -1.64 0.00 -1.80; Ni 1.24 -1.80 1.22; Ni 1.24 1.80 1.22; Si 1.44 0.00 -2.31; Si -2.36 0.00 1.75; Si 2.12 -1.86 -1.02; Si 2.12 1.86 -1.02; Si -0.50 -1.74 2.73; Si -0.50 1.74 2.73; Si 2.83 0.00 1.76; Ni 1.13 0.00 3.21; Si 0.24 -3.41 -0.12; Si 0.24 3.41 -0.12"}}]}, "at the Ni vacancy": {"lone vacancy's formation energy, eV": {"r²SCAN": 2.09, "r²SCAN+rVV10": 2.12, "PBEsol": 2.08, "RPBE": 1.93}, "solution energy, with the making of the vacancy, eV": {"from I₂ gas": {"static": {"r²SCAN": 6.77, "r²SCAN+rVV10": 6.56, "PBEsol": 6.11, "RPBE": 6.42}, "with zero-point energies": {"r²SCAN": 6.79, "r²SCAN+rVV10": 6.59, "PBEsol": 6.14, "RPBE": 6.44}}, "from HI, leaving H₂": {"static": {"r²SCAN": 6.84, "r²SCAN+rVV10": 6.63, "PBEsol": 6.2, "RPBE": 6.45}, "with zero-point energies": {"r²SCAN": 6.86, "r²SCAN+rVV10": 6.65, "PBEsol": 6.22, "RPBE": 6.48}}}, "binding energy, eV": {"static": {"r²SCAN": 2.21, "r²SCAN+rVV10": 2.27, "PBEsol": 2.2, "RPBE": 2.05}, "with zero-point energies": {"r²SCAN": 2.21, "r²SCAN+rVV10": 2.27, "PBEsol": 2.2, "RPBE": 2.05}}, "agreement": "r²SCAN, r²SCAN+rVV10, PBEsol and RPBE put the static binding energy from 2.05 to 2.27 eV, a spread of 10% of r²SCAN's value.", "log₁₀ of the vacancies per host atom that would trap half of the guests": {"100 °C": {"r²SCAN": -30.2, "r²SCAN+rVV10": -30.9, "PBEsol": -30.0, "RPBE": -27.9}, "400 °C": {"r²SCAN": -16.8, "r²SCAN+rVV10": -17.2, "PBEsol": -16.7, "RPBE": -15.5}, "800 °C": {"r²SCAN": -10.6, "r²SCAN+rVV10": -10.9, "PBEsol": -10.6, "RPBE": -9.8}}, "in r²SCAN": {"form": "The guest is on a site of Si, 0.15 Å from its centre. An atom of Si (2.8 Å from the guest) stands on a site of Ni.", "guest's nearest atoms' distances, Å": {"Ni": [2.4, 2.46, 2.5, 2.5, 2.5], "Si": [2.79, 2.88, 2.97, 3.09]}, "guest's Bader charge, e": -0.08, "guest's Bader volume, Å³": 19.9, "quanta of the guest's vibrations, meV": [19, 21, 22], "relaxation volume, Å³": 20.8, "strain energy of the fixed cell, eV": 0.23, "atoms around the guest (x y z from it, Å)": "Ni 1.63 -0.04 -1.76; Ni 1.52 -1.81 0.67; Ni -1.16 -1.76 1.34; Ni -1.06 -0.01 -2.26; Ni 1.55 1.83 0.71; Si -1.31 1.97 1.48; Si -2.07 -1.75 -0.98; Si -2.13 1.74 -1.12; Si 2.44 0.00 1.90; Si -0.16 -3.36 0.01; Si 0.56 -1.71 2.86; Si -2.78 -0.08 1.94; Si 0.62 1.69 -2.87; Si -0.16 3.39 -0.04; Si 0.60 -1.72 -2.89; Si 0.64 1.73 2.89"}}, "at the Si vacancy": {"lone vacancy's formation energy, eV": {"r²SCAN": 1.69, "r²SCAN+rVV10": 1.82, "PBEsol": 2.12, "RPBE": 1.55}, "solution energy, with the making of the vacancy, eV": {"from I₂ gas": {"static": {"r²SCAN": 4.17, "r²SCAN+rVV10": 3.98, "PBEsol": 3.77, "RPBE": 4.13}, "with zero-point energies": {"r²SCAN": 4.2, "r²SCAN+rVV10": 4.01, "PBEsol": 3.79, "RPBE": 4.15}}, "from HI, leaving H₂": {"static": {"r²SCAN": 4.25, "r²SCAN+rVV10": 4.05, "PBEsol": 3.85, "RPBE": 4.17}, "with zero-point energies": {"r²SCAN": 4.27, "r²SCAN+rVV10": 4.07, "PBEsol": 3.88, "RPBE": 4.19}}}, "binding energy, eV": {"static": {"r²SCAN": 4.4, "r²SCAN+rVV10": 4.55, "PBEsol": 4.58, "RPBE": 3.95}, "with zero-point energies": {"r²SCAN": 4.4, "r²SCAN+rVV10": 4.55, "PBEsol": 4.58, "RPBE": 3.95}}, "agreement": "r²SCAN, r²SCAN+rVV10, PBEsol and RPBE put the static binding energy from 3.95 to 4.58 eV, a spread of 14% of r²SCAN's value.", "log₁₀ of the vacancies per host atom that would trap half of the guests": {"100 °C": {"r²SCAN": -59.4, "r²SCAN+rVV10": -61.3, "PBEsol": -61.8, "RPBE": -53.2}, "400 °C": {"r²SCAN": -32.9, "r²SCAN+rVV10": -33.9, "PBEsol": -34.2, "RPBE": -29.4}, "800 °C": {"r²SCAN": -20.5, "r²SCAN+rVV10": -21.2, "PBEsol": -21.4, "RPBE": -18.4}}, "in r²SCAN": {"form": "The guest is on a site of Si, 0.1 Å from its centre.", "guest's nearest atoms' distances, Å": {"Ni": [2.4, 2.48, 2.48, 2.48, 2.48, 2.5], "Si": [2.88, 2.88, 3.11]}, "guest's Bader charge, e": -0.01, "guest's Bader volume, Å³": 19.2, "quanta of the guest's vibrations, meV": [19, 22, 22], "relaxation volume, Å³": 14.5, "strain energy of the fixed cell, eV": 0.11, "atoms around the guest (x y z from it, Å)": "Ni -1.66 0.00 1.73; Ni -1.57 -1.81 -0.64; Ni -1.57 1.81 -0.64; Ni 1.12 -1.79 -1.31; Ni 1.12 1.79 -1.31; Ni 1.02 0.00 2.28; Si 2.05 -1.75 1.03; Si 2.05 1.75 1.03; Si -2.49 0.00 -1.87; Si 2.68 0.00 -1.89; Si -0.62 -1.71 -2.83; Si -0.62 1.71 -2.83; Si 0.11 -3.38 0.03; Si 0.11 3.38 0.03; Si -0.65 -1.69 2.90; Si -0.65 1.69 2.90"}}}, "notes_on_the_results": {"doubts": ["In the lowest interstitial at least one of the host's atoms has left its own site, which may take a high barrier. The values assume that such an atom stays near, though it may go off altogether and leave the guest with a vacancy.", "The fixed cell holds 0.54 eV of strain with the lowest interstitial, and in a larger one its energy would probably be lower by half of that or more."]}, "run_times": ["a perfect crystal, relaxed in r²SCAN in VASP, 4 runs (1 to 8 atoms): 64 to 976 s each on 32 vCPUs (AMD EPYC, Intel Xeon).", "a perfect crystal, relaxed in PBEsol in VASP, 3 runs (1 to 8 atoms): 35 to 882 s each on 32 vCPUs (AMD EPYC, Intel Xeon).", "a perfect crystal, relaxed in RPBE in VASP, 3 runs (1 to 8 atoms): 33 to 1,000 s each on 32 vCPUs (AMD EPYC, Intel Xeon).", "a perfect crystal, relaxed in r²SCAN+rVV10 in VASP, 3 runs (1 to 8 atoms): 77 to 1,468 s each on 32 vCPUs (AMD EPYC, Intel Xeon).", "a reference gas, relaxed in r²SCAN in VASP, with its vibrations, 3 runs (2 atoms): 191 to 381 s each on 16 vCPUs (AMD EPYC, Intel Xeon).", "a reference gas, relaxed in PBEsol in VASP, with its vibrations, 3 runs (2 atoms): 65 to 195 s each on 16 vCPUs (AMD EPYC).", "a reference gas, relaxed in RPBE in VASP, with its vibrations, 3 runs (2 atoms): 65 to 102 s each on 16 vCPUs (AMD EPYC).", "a reference gas, relaxed in r²SCAN+rVV10 in VASP, with its vibrations, 3 runs (2 atoms): 435 to 550 s each on 16 vCPUs (AMD EPYC, Intel Xeon).", "single points in r²SCAN and r²SCAN+rVV10 in VASP, with Bader charges by critic2, and r²SCAN's levels on the fine mesh, 13 runs (95 to 97 atoms): 2,470 to 6,266 s each on 32 vCPUs (AMD EPYC, Intel Xeon).", "a PBEsol single point in VASP, on the coarse mesh, 13 runs (95 to 97 atoms): 395 to 589 s each on 16 vCPUs (AMD EPYC, Intel Xeon).", "a RPBE single point in VASP, on the coarse mesh, 13 runs (95 to 97 atoms): 498 to 881 s each on 16 vCPUs (AMD EPYC, Intel Xeon).", "a search for forms and paths with the learned potential PET-MAD-S 1.6, which only proposes structures (97 atoms): 2,310 s on 8 vCPUs (AMD EPYC).", "a search for forms and paths with the learned potential PET-OMat-S 1.0, which only proposes structures (97 atoms): 2,369 s on 8 vCPUs (AMD EPYC).", "the choice of the next runs, with any further paths from the learned potential PET-MAD-S 1.6, 21 runs: 3 to 42 s each on 4 vCPUs (AMD EPYC, Intel Xeon).", "a r²SCAN single point in VASP, to screen a proposed structure, 140 runs (95 to 97 atoms): 461 to 1,767 s each on 16 vCPUs (AMD EPYC, Intel Xeon).", "a r²SCAN relaxation in VASP, with the guest's force constants, 9 runs (96 to 97 atoms): 1,271 to 2,772 s each on 32 vCPUs (AMD EPYC, Intel Xeon).", "a r²SCAN search for a saddle in VASP, with the guest's force constants and a descent to its ends, 13 runs (97 atoms): 3,116 to 9,824 s each on 32 vCPUs (AMD EPYC, Intel Xeon).", "PBEsol single points in VASP, with and without spin, 4 runs (96 to 97 atoms): 992 to 1,917 s each on 16 vCPUs (AMD EPYC, Intel Xeon).", "a search for single sites' forms with the learned potential PET-MAD-S 1.6, which only proposes structures, 2 runs (95 atoms): 472 to 602 s each on 4 vCPUs (AMD EPYC).", "a search for single sites' forms with the learned potential PET-OMat-S 1.0, which only proposes structures, 2 runs (95 atoms): 325 to 388 s each on 4 vCPUs (AMD EPYC).", "a r²SCAN relaxation in VASP, 2 runs (95 atoms): 648 to 865 s each on 32 vCPUs (AMD EPYC).", "a search for the guest's forms at a vacancy with the learned potential PET-MAD-S 1.6, which only proposes structures, 4 runs (96 atoms): 158 to 681 s each on 8 vCPUs (AMD EPYC, Intel Xeon).", "a search for the guest's forms at a vacancy with the learned potential PET-OMat-S 1.0, which only proposes structures, 2 runs (96 atoms): 94 to 152 s each on 8 vCPUs (AMD EPYC, Intel Xeon)."]}